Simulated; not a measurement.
{"formula": "TaVAl", "space_group": "Amm2", "property": "plasma frequency and Fermi velocity", "method": {"name": "r²SCAN", "program": "The DFT code and BoltzTraP2 26.3.1", "known_error": "In our tests on 28 metals, its plasma frequencies missed the measured ones by 13% in the median and were mostly too high, most of all in the magnets Fe and FeSn, at 1.7 and 2.6 times the measured."}, "notes": ["BoltzTraP2 interpolated the bands from 766 irreducible k-points. The sums over the Fermi surface are at 300 K, without spin–orbit coupling. The plasma frequency is Drude's, unscreened. All electrons are taken to have one mean free path λ, which isn't calculated. Correlations that make electrons heavier are left out.", "These are the figures of the magnetic order that is given, and can change much with that order."], "caution": "The crystal's structure or ground state is in some doubt; see the notes after the results.", "structure": {"cell": {"a": 8.363, "b": 5.039, "c": 8.748}, "sites": [["Ta", "4c", 0.1875, 0, 0], ["Ta", "4c", 0.3096, 0, 0.332], ["V", "2a", 0, 0, 0.4942], ["V", "2b", 0.5, 0, 0.8378], ["V", "4d", 0, 0.2375, 0.2573], ["Al", "4c", 0.2461, 0, 0.6707], ["Al", "4e", 0.5, 0.2447, 0.0828]], "relaxed_in": "r²SCAN", "starting_structure": "a guess, made by putting other elements into another crystal's structure, and relaxing or resizing it with learned potentials"}, "values": {"plasma_frequency_eV": 1.47, "rms_fermi_velocity_1e5_m_per_s": 1.4, "resistivity_times_mean_free_path_1e-16_ohm_m2": 34.6, "lowest_plasma_frequency_eV": 0.96, "highest_plasma_frequency_eV": 1.84, "resistivity_times_mean_free_path_along_best_axis_1e-16_ohm_m2": 23.0, "resistivity_times_mean_free_path_along_worst_axis_1e-16_ohm_m2": 71.5}, "ground_state": {"method": "r²SCAN", "program": "dft", "energy_above_hull_meV_per_atom": 61, "magnetic_order": "antiferromagnetic"}, "notes_on_the_results": {"notes": ["The plasma frequency is 1.84 eV along b, 1.48 along c and 0.96 along a, with a root mean square of 1.47. On their own k-mesh, these sums have 0.65 states per eV and atom at the Fermi level.", "The resistivity times λ is 23.0 × 10⁻¹⁶ Ω m² along b, 34.1 along c and 71.5 along a, with a harmonic mean of 34.6.", "The remaining notes are on the crystal's structure and ground state.", "Only some starts reach its moments, and DFT often gives such a metal moments that the real one lacks, so this one's may not be real."]}, "run_times": {"this_property": ["r²SCAN single point with band energies, 8 runs (24 atoms, 240 k-points, spin-polarised): from 55 s (bands at 42 k-points) to 3.3 min (bands at 320 k-points) on 16 vCPUs (AMD EPYC), summing to 18 min.", "BoltzTraP2, band interpolation and Boltzmann transport, 4 runs (24 atoms, 24 bands): from 4 s (42 irreducible k-points) to 16 s (766 irreducible k-points) on 4 vCPUs (AMD EPYC), summing to 35 s.", "Together these used 4.9 vCPU-hours."]}}